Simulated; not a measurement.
{"series": "Adsorption of iPrOH on rutile TiO₂(110)", "what_changes": "how the surface is ended", "about": "These values are gathered from the members' own records, and the series may have further members that aren't given here. A pair of members is compared in the methods that have both. The methods disagree on it if two put it in opposite orders, each by more than any stated margin, and it's otherwise too close to tell if one is within that margin. Signs are counted likewise. A percentage is null where the mean size is within the margin. Agreement between methods doesn't show that they're right.", "quantities": [{"quantity": "adsorption energy, in eV", "methods_and_checks": ["Plane-wave PAW DFT, with one adsorbate in a periodic slab's cell. A learned potential proposed the poses, r²SCAN+rVV10 relaxed the best, and the other functionals took its lowest structure, which they relaxed again on metals and left as it was elsewhere, so another form may be lower in them. Each value is for the lowest structure found in which the adsorbate stays whole, counted from the clean slab and the free adsorbate, and is negative for binding. A member that reacted in every start, or in effect in its lowest structure, is missing. Reactions weren't searched for and no barrier was calculated, so a member with no remark on a lower product may be only metastable too. Members can also differ in their cell, as each one's coverage shows, and unlike surfaces in their slab's thickness and in how fully they're ended."], "members": [{"member": "bare rutile TiO₂(110)", "note": "0.9 per nm²; O bonded to the surface's Ti at 2.13 Å, hydrogen-bonded", "r²SCAN+rVV10": -1.51, "rev-vdW-DF2": -1.31, "RPBE-D3": -1.24, "HSE06-D3": -1.52, "ωB97M-V": -1.55}, {"member": "chlorinated rutile TiO₂(110), with 2.6 terminal Cl and 2.6 bridging Cl per nm²", "note": "0.9 per nm²; O bonded to the surface's Ti at 2.08 Å, hydrogen-bonded; its class is unchecked against measurements", "r²SCAN+rVV10": -1.65, "rev-vdW-DF2": -1.41, "RPBE-D3": -1.28, "HSE06-D3": -1.66, "ωB97M-V": -1.72}, {"member": "fluorinated rutile TiO₂(110), with 5.2 terminal F and 5.2 bridging F per nm²", "note": "0.9 per nm²; O bonded to the surface's Ti at 2.18 Å, hydrogen-bonded; counted from a metastable form of the clean slab; its class is unchecked against measurements", "r²SCAN+rVV10": -0.74, "rev-vdW-DF2": -0.55, "RPBE-D3": -0.4, "HSE06-D3": -0.63, "ωB97M-V": -0.67}], "agreement": {"margin": 0.05, "all methods": {"on_each_member's_sign": {"agree": 3, "disagree": 0}, "on_each_pair's_order": {"agree": 2, "disagree": 0, "too_close_to_tell": 1}}, "rev-vdW-DF2 against r²SCAN+rVV10": {"on_each_member's_sign": {"agree": 3, "disagree": 0}, "on_each_pair's_order": {"agree": 3, "disagree": 0}, "mean_difference": 0.21, "mean_absolute_difference_as_percent_of_the_mean_size": 16.2, "mean_absolute_difference_in_changes_between_members_as_percent_of_their_mean_size": 5.5}, "RPBE-D3 against r²SCAN+rVV10": {"on_each_member's_sign": {"agree": 3, "disagree": 0}, "on_each_pair's_order": {"agree": 2, "disagree": 0, "too_close_to_tell": 1}, "mean_difference": 0.327, "mean_absolute_difference_as_percent_of_the_mean_size": 25.1, "mean_absolute_difference_in_changes_between_members_as_percent_of_their_mean_size": 11.0}, "HSE06-D3 against r²SCAN+rVV10": {"on_each_member's_sign": {"agree": 3, "disagree": 0}, "on_each_pair's_order": {"agree": 3, "disagree": 0}, "mean_difference": 0.03, "mean_absolute_difference_as_percent_of_the_mean_size": 3.3, "mean_absolute_difference_in_changes_between_members_as_percent_of_their_mean_size": 13.2}, "ωB97M-V against r²SCAN+rVV10": {"on_each_member's_sign": {"agree": 3, "disagree": 0}, "on_each_pair's_order": {"agree": 3, "disagree": 0}, "mean_difference": -0.0133, "mean_absolute_difference_as_percent_of_the_mean_size": 4.6, "mean_absolute_difference_in_changes_between_members_as_percent_of_their_mean_size": 15.4}}}]}